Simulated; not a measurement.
{"formula": "Fr5HCl4", "space_group": "Immm", "property": "relaxed structure and formation energy", "method": {"name": "r²SCAN+rVV10", "program": "dft", "known_error": "On compounds with a large volume per atom in our tests, it missed measured formation enthalpies by 0.06 eV per atom and volumes by 1.7% on average."}, "notes": ["The values with spin–orbit coupling rest on a further run, with no atom moved. All the others leave it out.", "The hull is built from a list of measured and predicted phases of these elements, in the same method. Most of those were relaxed by a learned potential and then loosely by DFT, which in a few left the potential's cell as it was.", "A label such as Fr1 counts that element's sites, in the structure's order.", "The formation energy is relative to bcc Fr (a calculated form, as the solid has never been made), H₂ molecules and Cl₂ molecules.", "Our list of phases has no other structure of this formula, so none was compared.", "Nearly all the compounds of Fr from which the hull is built are copies of like elements' compounds, so a missing competing phase is likelier than usual.", "Francium has no stable isotope, so this crystal is radioactive.", "The gap in r²SCAN+rVV10 is typically 20 to 30% too narrow, by our tests."], "structure": {"cell": {"a": 4.888, "b": 6.991, "c": 24.72}, "sites": [["Fr", "2a", 0, 0, 0], ["Fr", "4i", 0, 0, 0.2033], ["Fr", "4i", 0, 0, 0.4104], ["H", "2d", 0.5, 0, 0.5], ["Cl", "4j", 0.5, 0, 0.1007], ["Cl", "4j", 0.5, 0, 0.3065]], "relaxed_in": "r²SCAN+rVV10", "before_relaxation": {"source": "a guess, made by putting other elements into another crystal's structure, with its cell estimated from like compounds, by learned potentials and a fit to DFT's volumes", "space_group": "Immm", "cell": {"a": 4.972, "b": 7.085, "c": 24.955}, "sites": [["Fr", "2a", 0, 0, 0], ["Fr", "4i", 0, 0, 0.2019], ["Fr", "4i", 0, 0, 0.4072], ["H", "2d", 0.5, 0, 0.5], ["Cl", "4j", 0.5, 0, 0.0997], ["Cl", "4j", 0.5, 0, 0.3037]]}}, "values": {"formation_energy_eV_per_atom": -1.813, "energy_above_hull_meV_per_atom": 45, "band_gap_eV": 2.99, "gap_is_direct": false, "least_direct_gap_eV": 3.51, "density_g_per_cm3": 4.95, "volume_Å3_per_atom": 42.23, "magnetic_order": "none", "formation_energy_with_spin_orbit_eV_per_atom": -1.815, "band_gap_with_spin_orbit_eV": 2.97, "least_direct_gap_with_spin_orbit_eV": 3.49, "dimensions_of_bonding": 3, "is_polar": false, "nearest_neighbours_Å": {"Fr–H": 3.3, "Fr–Cl": 3.49}, "neighbours": {"Fr1": "4 Cl at 3.49 Å and 2 H at 3.50 Å [FrCl₄H₂ octahedron]", "Fr2": "6 Cl (2 at 3.50, 2 at 3.52 and 2 at 3.53 Å) [FrCl₆ octahedron]", "Fr3": "2 H at 3.30 Å and 4 Cl (2 at 3.51 and 2 at 3.55 Å) [FrH₂Cl₄ octahedron, angles 87 to 96°]", "H": "6 Fr (4 at 3.30 and 2 at 3.50 Å)", "Cl1": "6 Fr (2 at 3.49, 2 at 3.51 and 2 at 3.52 Å)", "Cl2": "6 Fr (2 at 3.50, 2 at 3.53 and 2 at 3.55 Å)"}, "lowest_mixture_of_other_formulas": [{"formula": "FrCl", "space_group": "Pm-3m", "share_of_atoms": 0.8, "formation_energy_eV_per_atom": -2.266, "structure_is_by_analogy": true}, {"formula": "FrH", "space_group": "Fm-3m", "share_of_atoms": 0.2, "formation_energy_eV_per_atom": -0.226, "structure_is_by_analogy": true}], "energy_above_that_mixture_meV_per_atom": 45}, "notes_on_the_results": {"notes": ["DFT reaches this structure both by itself and after a learned potential has taken the relaxation's first steps. No distortion of lower symmetry was looked for, except any that an order of spins or orbitals brings, so the crystal may be unstable against one.", "The relaxed crystal is itself among the listed phases, one built by analogy with a form of Cs₅HCl₄.", "No moments survive from a start with parallel spins.", "The band gap is indirect, from the zone-boundary point k = (0.5, 0.5, 0) to Γ. The least direct gap lies at Γ. Here k is in the reciprocal axes of the conventional cell."]}, "run_times": {"relaxation_and_ground_state": ["The learned potential PET-MAD, first guess at the structure, which DFT may not use (10 atoms): 6 s on 4 vCPUs (AMD EPYC).", "r²SCAN+rVV10 single point, 3 runs (10 atoms): from 34 s (15 k-points) to 1.8 min (25 k-points, spin-polarised) on 4 vCPUs (Intel Xeon), summing to 4.0 min.", "r²SCAN+rVV10 relaxation, 2 runs (10 atoms): 1.8 min (15 k-points, 4 steps) and 3.2 min (25 k-points, 8 steps) on 4 vCPUs (Intel Xeon).", "r²SCAN+rVV10 relaxation (10 atoms, 96 k-points, 2 steps): 25 s on 16 vCPUs (Intel Xeon).", "r²SCAN+rVV10 single point with band energies (10 atoms, 25 k-points, bands at 36 k-points): 19 s on 16 vCPUs (Intel Xeon).", "r²SCAN+rVV10 single point with band energies (10 atoms, 25 k-points, bands at 13 k-points): 40 s on 4 vCPUs (Intel Xeon).", "r²SCAN+rVV10+SOC single point with band energies (10 atoms, 15 k-points, bands at 10 k-points): 51 s on 16 vCPUs (Intel Xeon).", "Together these used 65 vCPU-minutes."]}}